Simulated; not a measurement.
{"formula": "FrCeSe2", "space_group": "R-3m", "property": "magnetic ordering temperature, exchange couplings and magnons", "method": {"name": "r²SCAN+rVV10 fit to collinear orders' energies, with a classical Monte Carlo", "program": "The DFT code and UppASD 6.0.2", "known_error": "Our tests had too few crystals with such spins to give its error."}, "notes": ["These values belong to the calculated collinear order, which may well not be the real one, and another order would have others.", "The couplings are from the energies of collinear orders, with the relaxed crystal held. 14 runs were made, in cells of up to 16 atoms. The k-meshes have 36 to 100 points.", "The Curie–Weiss temperature is much rougher than an ordering temperature, and can have the wrong sign where couplings compete.", "With the same couplings, quantum spins S would have mean-field and Curie–Weiss temperatures (S + 1)/S times as large as these classical ones.", "The remaining notes are on the crystal's structure and ground state.", "Nearly all the compounds of Fr from which the hull is built are copies of like elements' compounds, so a missing competing phase is likelier than usual.", "r²SCAN leaves the 4f electron of trivalent Ce at the Fermi level, which can make an insulator a metal. A partly filled 4f shell has several states in r²SCAN, and a calculation can end in one that is up to 0.1 eV per atom above the lowest.", "r²SCAN+rVV10 can choose the wrong magnetic order, or give one to a crystal that really has none."], "caution": "Some of these results are doubtful; see the notes after them.", "structure": {"cell": {"a": 4.417, "c": 25.431}, "sites": [["Fr", "3a", 0, 0, 0], ["Ce", "3b", 0, 0, 0.5], ["Se", "6c", 0, 0, 0.229]], "relaxed_in": "r²SCAN+rVV10", "starting_structure": "a guess, made by putting other elements into another crystal's structure, with its cell estimated from like compounds, by learned potentials and a fit to DFT's volumes"}, "values": {"neel_temperature_K": null}, "ground_state": {"method": "r²SCAN+rVV10", "program": "dft", "energy_above_hull_meV_per_atom": 0, "magnetic_order": "antiferromagnetic", "kind_of_order_is_decided_in_this_method": false}, "notes_on_the_results": {"notes": ["Because of the f moments of Ce, none of the figures below is given as a value.", "They are fitted to E = −Σ J e·e over pairs of unit vectors, so a positive J favours parallel spins. There are 4 couplings, out to 8.9 Å, which take in those of longer bonds. Of the couplings, 1 is too small to tell from none, and taken as none. The fit misses the energies by 0.01 meV per spin, where those energies span 0.53 meV per spin. The spins are Ce 1.0 μB, by the orders' net moments. Spin–orbit coupling is left out, and the functional describes the f moments of Ce badly, so what follows may be far from the truth. One of the orders lies 0.12 meV per spin below the calculated order.", "The chief couplings in meV, each with the first atom's number of such neighbours and how their spins lie: Ce–Ce −0.13 (6 at 4.42 Å, 67% opposed), +0.03 (6 at 7.65 Å, 67% opposed), −0.02 (6 at 8.83 Å, parallel).", "All of one atom's couplings add up to: Ce +0.10 meV. In such a sum each counts as positive where it favours this order. In the model, parallel spins lie 0.39 meV per spin above this order, with the structure held.", "Cooled in UppASD, the model ends in a spiral or canted state, 0.25 meV per spin below this order. That gain is 84.2% of the cooled state's energy. In that state the Ce–Ce pairs at 4.42 Å that are parallel in this order have a mean cosine of −0.50, and the Ce–Ce pairs at 4.42 Å that are opposed in this order have a mean cosine of −0.50.", "In a classical Monte Carlo (UppASD) the cooled state orders at 1.1 K, against 2.3 K in mean field. That state isn't the collinear order that was calculated. In one direction its order has next to no stiffness, since its layers or chains are hardly coupled or since couplings cancel, and a lone layer or chain of such spins never quite orders. So the Monte Carlo's figure is only an estimate: the temperature at which the order spreads across the finite sample that was simulated, or across one of its layers. Whether and where the real crystal orders would depend on its anisotropy and on quantum fluctuations, which are left out. The Curie–Weiss temperature is −2.7 K for these classical spins.", "The remaining notes are on the crystal's structure and ground state.", "The magnetic order is undecided, since the lowest states are too close to rank with confidence.", "The gap depends on the order: in r²SCAN+rVV10 and on the same k-points, another state, with a net moment of 1.0 μB per formula unit, has a gap that is 0.07 eV narrower.", "Beside the open 4f shell of trivalent Ce, the gap in r²SCAN+rVV10 usually opens at the 4f levels, and one of this size was typically a third of HSE06's in our tests."]}, "run_times": {"this_property": ["r²SCAN+rVV10 single point, 6 runs (8 atoms, spin-polarised): from 74 s to 3.7 min (both of those: 80 k-points) on 4 vCPUs, summing to 13 min.", "r²SCAN+rVV10 single point, 8 runs (16 atoms, spin-polarised): from 43 s (36 k-points) to 2.7 min (40 k-points) on 16 vCPUs, summing to 15 min.", "UppASD, classical Heisenberg Monte Carlo temperature scan with the model's ground state (2 spins and 18 couplings per cell, supercells of some thousands of spins): 63 s on 16 vCPUs (AMD EPYC).", "Together these used 5.1 vCPU-hours."]}}